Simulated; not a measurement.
{"formula": "RaPb(SO4)2", "space_group": "Pmc2_1", "property": "orbital make-up of the electronic states", "method": {"name": "r²SCAN, with Löwdin's projections of the states", "program": "our DFT code", "known_error": "In our tests on 61 crystals, our DFT code and VASP agreed within 0.05 eV on a centre and 1 point on a share nine times in ten, but another choice of orbitals often changes a share by 10 to 60% of itself, and typically moves a centre by 0.1 eV, or by 0.3 for an early metal's d and 0.7 for a metal's p."}, "notes": ["Our DFT code projects the states on free atoms' orbitals, made orthogonal by Löwdin's method, and our own script averages over energy, so counts and shares are approximate.", "A shell's centre is the mean energy of the middle 80% of its filled states, over all its element's atoms, and its marks are the means around their 10% and 90% points. Its count includes its share of the bonds, so a formally empty shell has one too.", "What a shell has below the lowest energy that is counted, as in the 2s bands of N, O and F, is left out, so its count can be short.", "Energies are from the valence-band top, and states are counted down to −12 eV, or −17 for Pb 6s. A shell may have gaps between its marks, so its centre is a mean and needn't be a level. Weight in a distant band can pull a mark far out, and the centre too.", "The shares of the highest filled and the lowest empty state are means over any states that are degenerate with them. Those within 0.3 eV can differ, since a flatter band nearby can outweigh that state.", "The rest of the states lies in shells that aren't named, such as most elements' outer s, or in no orbital, as between the atoms. Most metals' empty p shells aren't projected on, so their neighbours' counts and shares take in part of that weight.", "The empty d shell of Ra is projected on for the shares, and not for the counts.", "The d shell of Ra is wide enough to take in part of the neighbours' states, so its weight in the filled states can be too high.", "These states are calculated without spin–orbit coupling, which would split Pb 6p.", "The remaining notes are on the crystal's structure and ground state.", "Nearly all the compounds of Ra from which the hull is built are copies of like elements' compounds, so a missing competing phase is likelier than usual.", "The gap in r²SCAN is typically 20 to 30% too narrow, by our tests.", "With spin–orbit coupling a gap in r²SCAN is usually too narrow, so it needn't be nearer the real one than the gap without."], "structure": {"cell": {"a": 5.506, "b": 7.003, "c": 8.922}, "sites": [["Ra", "2a", 0, 0.0785, 0], ["Pb", "2b", 0.5, 0.404, 0.3424], ["S", "2a", 0, 0.4304, 0.6031], ["S", "2b", 0.5, 0.0548, 0.7401], ["O", "2a", 0, 0.2865, 0.7215], ["O", "2a", 0, 0.3402, 0.4524], ["O", "2b", 0.5, 0.1257, 0.5851], ["O", "2b", 0.5, 0.2106, 0.852], ["O", "4c", 0.2208, 0.4453, 0.1135], ["O", "4c", 0.2849, 0.0714, 0.265]], "relaxed_in": "r²SCAN", "starting_structure": "a guess, made by putting other elements into another crystal's structure, with its cell estimated from like compounds, by learned potentials and a fit to DFT's volumes"}, "values": {"filled_shells": {"Pb 6s": {"electrons_per_atom": 2.0, "centre_eV": -4.83, "lower_mark_eV": -7.6, "upper_mark_eV": -1.1}, "Pb 6p": {"electrons_per_atom": 0.8, "centre_eV": -3.81, "lower_mark_eV": -8.0, "upper_mark_eV": -1.1}, "S 3p": {"electrons_per_atom": 1.2, "centre_eV": -5.73, "lower_mark_eV": -6.5, "upper_mark_eV": -4.1}, "O 2p": {"electrons_per_atom": 4.9, "centre_eV": -2.54, "lower_mark_eV": -6.5, "upper_mark_eV": -0.2}}, "shares_within_0.3_eV_of_the_valence_band_top_percent": {"O 2p": 96, "Pb 6s": 2, "Pb 6p": 1, "the rest": 1}, "shares_within_0.3_eV_of_the_conduction_band_bottom_percent": {"Pb 6p": 75, "O 2p": 5, "Ra 6d": 4, "S 3p": 2, "the rest": 14}, "shares_of_the_highest_filled_state_percent": {"O 2p": 87, "Pb 6s": 9, "Pb 6p": 2, "Ra 6d": 1, "the rest": 2}, "shares_of_the_lowest_empty_state_percent": {"Pb 6p": 80, "O 2p": 3, "S 3p": 3, "Ra 6d": 1, "the rest": 14}}, "ground_state": {"method": "r²SCAN", "program": "our DFT code", "energy_above_hull_meV_per_atom": 9, "magnetic_order": "none"}, "run_times": {"this_property": ["Our DFT code, r²SCAN single point with density of states, 2 runs (24 atoms, 60 k-points, 560-point k-mesh for the density of states): 95 s to 2.8 min each on 16 vCPUs (Intel Xeon).", "Of these, the runs added for the analysis of the shells (methods run: r²SCAN) used 25 vCPU-minutes.", "Of these, the runs added for the analysis of the band edges (methods run: r²SCAN) used 44 vCPU-minutes.", "A calculation may also rest on runs that weren't added for it."]}}